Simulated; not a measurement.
{"title": "Ordered monolayers of R–Si(OH)₃ (R = biphenyl-4-yl) on β-Si₃N₄(0001) with 6.0 OH and 6.0 NH per nm²", "method": "Plane-wave PAW DFT in VASP 6.6.1, at 0 K with no vibrations. rev-vdW-DF2 relaxed the structures, and r²SCAN+rVV10, optB88-vdW and BEEF-vdW are single points on those. The three vdW-DFs use VASP's recommended PAW datasets at 500 eV, and r²SCAN+rVV10 harder ones at 600 eV. The single points have real-space projectors, a dipole correction and on a metal a finer mesh of k-points than the relaxations. Smearing is Gaussian, of 0.15 eV on a metal and otherwise 0.03, and energies are extrapolated to none. At each density, rigid molecules with extended chains were packed from random starts, the learned potential PET-MAD-S with D3 relaxed and varied the best of those, and DFT relaxed the lowest few. The free molecule is the lowest of up to four conformers, with its chain extended.", "known_errors": "This kind of calculation missed our marks against measured monolayers, each of which was compared at its measured density, or else at the one with the lowest energy per molecule. For 33 layers the change of work function was off by 0.5 to 0.6 eV (69 to 87%, by the functional), mostly too negative, which is about as poor as guessing one value. Only 8 of those were measured from a clean face, and there rev-vdW-DF2 was off by 0.4 eV (56%). The tilts of 22 were off by 23° (109%), mostly too large. The thicknesses of 13 were off by 18%, and the densities of 18 by 19%, both mostly too small. The energies are unchecked. A second, harder search of 55 random layers found a packing over 0.1 eV lower for 3 of them, by up to 0.3 eV (16%). It moved their changes of work function, which depend strongly on the packing, by about 0.14 eV (12%) on average, and by up to 1.6 eV. Finer k-points moved 16 layers' energies by at most 0.02 eV (0.3% on average). The layer is a perfect crystal with at most three molecules in its cell, on a flat face. So small a cell can space the heads unevenly, which overstates a layer's crowding. A real layer has disordered chains, domains and pinholes, and may rebuild the face, as thiolates do on Cu, Ag and Au by binding adatoms. The search started from the stated form of the head, with acidic protons free to move, so another form may be lower. No barrier to forming the layer, or to its falling apart, was calculated. The energies leave out the entropy that a gas loses on binding, and any solvent, so they don't by themselves say which density forms. Its silanols aren't condensed with each other, as a real silane layer's partly are.", "face": {"name": "β-Si₃N₄(0001) with 6.0 OH and 6.0 NH per nm²", "made": "The slab was cut from the bulk crystal, with five atomic planes. Its lowest layers are held at the bulk's places, and their cut bonds are capped with H. Its top was annealed with the learned potential PET-MAD-S 1.6, and r²SCAN+rVV10 then chose among several forms. It keeps the lattice constants of r²SCAN+rVV10, and was relaxed again in each layer's own cell.", "caveat": "The crystal's own narrow channels run straight through the slab, to its held back. Its lowest empty level lies at its back.", "known_error": "The values are for the face as it was prepared, unless a doubt says otherwise."}, "molecule": {"formula": "C₁₂H₁₂O₃Si", "smiles": "O[Si](O)(O)c1ccc(cc1)c1ccccc1", "R": "biphenyl-4-yl"}, "equation": "O–H* + R–Si(OH)₃ → O–Si(OH)₂R* + H₂O", "notation": "* marks what is on the face, and a negative energy is downhill from the clean face and the gas. A tilt is from the face's normal, and the thickness runs from the clean face's highest atom to each molecule's highest, both other than H, and is averaged over the cell's molecules. The change of work function is that of the vacuum level over the face, against that under the slab. It leaves out band bending.", "layers": [{"molecules_per_nm²": 4.0, "area_per_molecule_Å²": 25.0, "molecules_in_the_cell": 2, "k_points": "3×3", "energy_per_area_in_rev-vdW-DF2_eV_per_nm²": -3.7, "tilt_of_each_tail_degrees": [26, 20], "thickness_Å": 9.7, "each_molecule's_bonds_to_the_face_Å": ["Si–O 1.64", "Si–O 1.67"], "packings_relaxed_with_the_potential": 80, "DFT's_other_packings_above_it_eV_per_molecule": [0.03, 0.11]}, {"molecules_per_nm²": 2.0, "area_per_molecule_Å²": 50.0, "molecules_in_the_cell": 1, "k_points": "3×3", "energy_per_area_in_rev-vdW-DF2_eV_per_nm²": -2.5, "tilt_of_each_tail_degrees": [61], "thickness_Å": 6.1, "each_molecule's_bonds_to_the_face_Å": ["Si–O 1.64"], "packings_relaxed_with_the_potential": 80, "DFT's_other_packings_above_it_eV_per_molecule": [0.05, 0.06]}], "between_the_densities": {"molecules_per_nm²_with_the_lowest_energy_per_molecule": {"rev-vdW-DF2": 2.0, "r²SCAN+rVV10": 2.0, "optB88-vdW": 2.0, "BEEF-vdW": 2.0}, "one_density_is_within_0.05_eV_of_the_lowest_in_every_method": true, "note": "An added molecule's energy is a small difference between two layers, which magnifies their errors several times."}, "structure_of_one_layer": {"molecules_per_nm²": 4.0, "cell_Å": [[6.579, 3.798, 0.0], [-6.579, 3.798, 0.0], [0.0, 0.0, 42.0]], "atoms_Å": ["Si 1.52 2.21 2.20 held", "H 1.97 1.46 1.00 held", "Si 3.91 4.01 2.20 held", "H 4.33 4.77 1.00 held", "Si 1.15 5.18 2.20 held", "H 0.28 5.16 1.00 held", "N 2.19 3.80 2.20 held", "N -0.20 2.39 2.20 held", "H -0.66 2.73 1.36 held", "N -1.97 6.22 2.20 held", "H -2.03 5.66 1.36 held", "N -4.41 2.78 2.20 held", "H -3.89 3.00 1.36 held", "Si -1.52 5.39 3.65 held", "Si -3.91 3.59 3.65 held", "Si -1.15 2.42 3.65 held", "N -2.19 3.80 3.65 held", "N 0.20 5.20 3.65 held", "N 1.97 1.37 3.65 held", "N 4.41 4.82 3.65 held", "Si 1.51 2.20 5.11", "Si 3.91 4.01 5.12", "Si 1.16 5.18 5.10", "N 2.19 3.80 5.12", "N -0.22 2.39 5.11", "N -1.96 6.21 5.11", "N -4.39 2.79 5.11", "Si -1.50 5.39 6.59", "Si -3.91 3.59 6.58", "Si -1.16 2.41 6.59", "N -2.19 3.80 6.67", "N 0.22 5.20 6.56", "N 1.96 1.37 6.57", "N 4.39 4.81 6.59", "Si 1.53 2.22 8.02", "Si 3.90 4.01 8.07", "Si 1.16 5.16 8.02", "N 2.19 3.79 8.10", "N -0.17 2.38 7.99", "H -0.60 2.85 8.80", "N -1.96 6.27 7.98", "H -1.99 5.71 8.84", "N -4.43 2.75 7.98", "H -3.80 2.88 8.79", "O 1.93 1.44 9.45", "O 4.20 4.75 9.52", "O 0.32 5.08 9.44", "H 0.03 5.98 9.79", "Si -1.27 0.92 10.74", "O -0.02 -0.03 10.26", "O -0.98 2.54 10.91", "C -1.64 0.14 12.41", "C -0.75 -0.86 12.86", "C -0.89 -1.49 14.09", "C -1.92 -1.12 14.97", "C -2.81 -0.12 14.54", "C -2.68 0.49 13.29", "C -2.04 -1.76 16.30", "C -1.74 -3.13 16.46", "C -1.85 -3.74 17.71", "C -2.25 -3.00 18.82", "C -2.54 -1.64 18.68", "C -2.44 -1.03 17.43", "H 0.72 0.39 9.74", "H -0.12 2.91 11.21", "H 0.10 -1.15 12.23", "H -0.16 -2.25 14.39", "H -3.65 0.15 15.19", "H -3.44 1.21 12.98", "H -1.45 -3.72 15.59", "H -1.64 -4.81 17.81", "H -2.35 -3.48 19.80", "H -2.84 -1.05 19.54", "H -2.65 0.04 17.33", "Si -4.16 5.84 10.93", "O -2.54 5.62 10.73", "O -4.85 7.32 11.15", "C -4.62 5.05 12.56", "C -3.93 3.93 13.07", "C -4.13 3.50 14.38", "C -5.03 4.15 15.24", "C -5.72 5.26 14.74", "C -5.51 5.70 13.44", "C -5.24 3.69 16.63", "C -5.58 4.61 17.64", "C -5.79 4.19 18.96", "C -5.65 2.84 19.29", "C -5.32 1.92 18.30", "C -5.12 2.34 16.99", "H -1.98 5.65 11.54", "H -5.13 7.93 10.42", "H -3.18 3.42 12.45", "H -3.54 2.66 14.76", "H -6.46 5.77 15.37", "H -6.05 6.59 13.11", "H -5.65 5.67 17.41", "H -6.04 4.92 19.73", "H -5.82 2.51 20.32", "H -5.23 0.85 18.54", "H -4.89 1.60 16.21"]}, "run_times": ["rev-vdW-DF2 relaxation of a molecule in VASP, with the learned potential PET-MAD-S choosing the steps (28 atoms): 680 s on 32 vCPUs (AMD EPYC).", "single points of a molecule in VASP, in rev-vdW-DF2, optB88-vdW, BEEF-vdW (28 atoms): 430 s on 32 vCPUs (AMD EPYC).", "single points of a molecule in VASP, in r²SCAN+rVV10 (28 atoms): 297 s on 32 vCPUs (AMD EPYC).", "rev-vdW-DF2 relaxation of a molecule in VASP, with the learned potential PET-MAD-S choosing the steps (3 atoms): 206 s on 8 vCPUs (AMD EPYC).", "single points of a molecule in VASP, in rev-vdW-DF2, optB88-vdW, BEEF-vdW (3 atoms): 410 s on 8 vCPUs (AMD EPYC).", "single points of a molecule in VASP, in r²SCAN+rVV10 (3 atoms): 295 s on 8 vCPUs (AMD EPYC).", "search over packings with the learned potential PET-MAD-S and D3 (100 atoms): 581 s on 32 vCPUs (AMD EPYC).", "rev-vdW-DF2 relaxation in VASP, with the learned potential PET-MAD-S choosing the steps, 6 runs (75 to 100 atoms): 338 to 570 s each on 32 vCPUs (AMD EPYC).", "rev-vdW-DF2 relaxation in VASP, with the learned potential PET-MAD-S choosing the steps, 3 runs (50 atoms): 471 to 839 s each on 16 vCPUs (AMD EPYC, Intel Xeon).", "single points in VASP, in rev-vdW-DF2, optB88-vdW, BEEF-vdW, 2 runs (75 to 100 atoms): 482 to 1,339 s each on 32 vCPUs (AMD EPYC).", "single points in VASP, in r²SCAN+rVV10, 3 runs (50 to 100 atoms): 387 to 830 s each on 32 vCPUs (AMD EPYC).", "single points in VASP, in rev-vdW-DF2, with spin, 2 runs (75 to 100 atoms): 311 to 618 s each on 32 vCPUs (AMD EPYC).", "single points in VASP, in rev-vdW-DF2, optB88-vdW, BEEF-vdW (50 atoms): 831 s on 16 vCPUs (AMD EPYC).", "search over packings with the learned potential PET-MAD-S and D3 (75 atoms): 815 s on 16 vCPUs (AMD EPYC)."]}